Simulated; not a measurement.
{"material": "amorphous Si₇₆Ta₁₉Ti₅ oxide", "family": "silicate, aluminate and oxynitride glasses", "design": {"Al": 0, "Mg": 0, "Sr": 0, "La": 0, "Y": 0, "Sc": 0, "Ta": 19, "Ti": 5, "nitrogen": 0}, "nominal_atomic_percent": {"Si": 24.56, "Ta": 6.14, "Ti": 1.62, "O": 67.69}, "method": "One small cell of this glass, which a learned potential quenched from the melt. r²SCAN in the DFT code relaxed the atoms without spin, in a cell whose volume the potential had set, and HSE06 was run on the result. A gap lies between a cell's highest filled and lowest empty levels at Γ, so tail and defect states count. The formation energy is from the elements' crystals and O₂ and N₂ molecules, with no correction. The quench is many orders of magnitude faster than any real melt's, and the glass has no hydrogen or pores, so a deposited film may be denser or lighter. This composition may crystallise or unmix when it is really melted.", "check_against_measurements": "None of these values has been checked against measurements.", "atoms_in_the_cell": {"O": 54, "Si": 20, "Ta": 4, "Ti": 2}, "shows_crystalline_order": false, "formation_energy_ev_per_atom": -2.932, "r2scan_gap_ev": 4.064, "hse06_gap_ev": 5.406, "relaxation": {"converged": true, "steps": 7, "energy_change_ev": -0.131, "largest_force_left_ev_per_angstrom": 0.043}, "structure_from_the_learned_potential": {"cubic_cell_side_angstrom": 10.778, "positions_angstrom": {"O": [[1.584, 10.047, 10.689], [5.794, 9.029, 5.013], [5.812, 9.598, 2.436], [7.165, 4.851, 6.076], [1.479, 2.765, 6.222], [6.323, 2.761, 8.255], [2.634, 2.106, 9.771], [2.766, 6.792, 6.99], [2.632, 3.015, 3.862], [4.782, 5.024, 7.459], [4.845, 0.616, 10.711], [10.425, 3.579, 0.008], [5.769, 0.489, 6.963], [8.789, 3.912, 8.648], [0.385, 6.868, 3.259], [4.537, 2.234, 2.149], [6.858, 4.796, 3.454], [0.217, 2.343, 8.587], [4.894, 5.575, 5.018], [6.013, 8.179, 7.814], [10.126, 8.677, 0.14], [1.618, 7.446, 10.588], [6.242, 8.262, 10.376], [9.126, 5.688, 4.568], [4.291, 4.891, 2.673], [9.366, 9.038, 6.549], [9.925, 4.754, 2.297], [0.095, 2.106, 3.942], [2.449, 4.655, 8.464], [1.942, 8.664, 2.179], [8.523, 3.091, 4.512], [5.371, 3.579, 10.459], [7.981, 8.621, 3.734], [5.38, 2.996, 5.854], [10.473, 7.52, 8.615], [8.727, 1.763, 2.2], [0.063, 9.333, 3.968], [6.687, 5.906, 9.164], [2.723, 3.499, 1.169], [10.103, 0.435, 0.517], [10.444, 10.148, 8.784], [4.226, 6.76, 9.213], [5.766, 7.14, 3.088], [10.028, 6.115, 0.049], [8.525, 1.973, 10.161], [7.41, 10.732, 0.613], [2.257, 8.073, 4.732], [3.888, 8.928, 0.474], [1.131, 8.908, 6.953], [3.725, 2.058, 7.549], [3.619, 9.289, 6.693], [0.697, 4.606, 4.486], [7.983, 4.474, 0.41], [8.866, 0.49, 4.526]], "Si": [[3.517, 3.45, 2.592], [5.455, 5.62, 3.492], [1.21, 3.079, 4.646], [10.444, 5.495, 3.639], [0.011, 7.364, 10.217], [2.443, 8.238, 6.333], [9.756, 2.884, 9.473], [5.791, 7.278, 9.157], [5.552, 4.595, 6.118], [6.36, 8.571, 3.57], [9.259, 1.87, 3.747], [10.501, 8.9, 7.715], [7.941, 4.582, 4.66], [1.187, 8.241, 3.525], [9.564, 4.747, 0.735], [10.766, 10.085, 10.388], [8.611, 1.027, 0.741], [2.304, 8.74, 0.599], [5.317, 2.039, 7.195], [3.51, 5.846, 8.061]], "Ta": [[2.053, 2.834, 8.094], [5.657, 9.796, 0.581], [4.067, 2.368, 0.237], [7.048, 4.104, 9.52]], "Ti": [[5.395, 9.49, 6.693], [9.225, 9.518, 4.749]]}}, "structure_relaxed_by_dft": {"cubic_cell_side_angstrom": 10.778, "positions_angstrom": {"O": [[1.618, 10.076, 10.729], [5.775, 8.983, 5.007], [5.866, 9.583, 2.455], [7.17, 4.83, 6.078], [1.482, 2.81, 6.208], [6.308, 2.81, 8.201], [2.615, 2.117, 9.768], [2.752, 6.77, 6.986], [2.652, 3.025, 3.852], [4.778, 5.006, 7.433], [4.853, 0.589, 10.732], [10.405, 3.619, 10.773], [5.73, 0.49, 6.951], [8.762, 3.93, 8.671], [0.354, 6.856, 3.203], [4.522, 2.184, 2.128], [6.878, 4.766, 3.474], [0.189, 2.38, 8.577], [4.907, 5.565, 4.998], [5.958, 8.18, 7.771], [10.153, 8.73, 0.185], [1.613, 7.478, 10.634], [6.212, 8.3, 10.321], [9.129, 5.694, 4.58], [4.345, 4.838, 2.641], [9.339, 9.079, 6.608], [9.875, 4.725, 2.309], [0.127, 2.095, 3.922], [2.446, 4.64, 8.444], [1.911, 8.706, 2.216], [8.566, 3.085, 4.528], [5.396, 3.551, 10.474], [7.991, 8.582, 3.802], [5.376, 2.987, 5.804], [10.469, 7.542, 8.669], [8.744, 1.768, 2.197], [0.05, 9.28, 4.057], [6.683, 5.931, 9.138], [2.762, 3.497, 1.144], [10.133, 0.495, 0.491], [10.509, 10.156, 8.802], [4.212, 6.745, 9.194], [5.801, 7.111, 3.063], [10.025, 6.157, 0.109], [8.497, 2.0, 10.169], [7.426, 10.736, 0.62], [2.243, 7.989, 4.724], [3.902, 8.937, 0.569], [1.098, 8.861, 6.932], [3.733, 2.113, 7.53], [3.583, 9.273, 6.659], [0.705, 4.603, 4.447], [7.959, 4.519, 0.392], [8.898, 0.485, 4.511]], "Si": [[3.537, 3.421, 2.57], [5.481, 5.587, 3.483], [1.228, 3.083, 4.629], [10.427, 5.486, 3.626], [0.004, 7.401, 10.274], [2.415, 8.203, 6.317], [9.739, 2.903, 9.478], [5.765, 7.293, 9.116], [5.558, 4.578, 6.092], [6.382, 8.534, 3.582], [9.293, 1.869, 3.741], [10.491, 8.9, 7.747], [7.962, 4.572, 4.674], [1.16, 8.212, 3.538], [9.538, 4.765, 0.739], [0.026, 10.116, 10.411], [8.624, 1.034, 0.736], [2.309, 8.762, 0.643], [5.318, 2.048, 7.155], [3.516, 5.827, 8.036]], "Ta": [[2.049, 2.827, 8.089], [5.672, 9.794, 0.606], [4.069, 2.348, 0.219], [7.031, 4.121, 9.506]], "Ti": [[5.346, 9.497, 6.654], [9.219, 9.519, 4.799]]}}, "run_times": ["a learned potential's quench at 7 K/ps in LAMMPS, 4 melts to a run, 4 runs (399 to 400 atoms): 2,515 to 4,075 s each on 4 vCPUs (AMD EPYC, Intel Xeon).", "a learned potential's quench of 6 small cells in LAMMPS (80 atoms): 189 s on 4 vCPUs (AMD EPYC).", "r²SCAN relaxation, 6 runs (77 to 81 atoms): 26 to 129 s each on 16 vCPUs (AMD EPYC, Intel Xeon).", "r²SCAN single point, 6 runs (77 to 81 atoms): 8 to 14 s each on 16 vCPUs (Intel Xeon).", "HSE06 single point, 6 runs (77 to 81 atoms): 19 to 45 s each on 16 vCPUs (Intel Xeon)."]}